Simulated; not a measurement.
{"formula": "AcSbS", "space_group": "P4/nmm", "property": "Bader charges", "method": {"name": "r²SCAN+rVV10, with Bader's analysis of the density", "program": "our DFT code", "known_error": "In our tests on over 100 crystals, our DFT code's and VASP's mean charges of an element differed by 0.01 e in the median, and by about 0.3 e at most, in perchlorates, where our DFT code's match a calculation with all the electrons."}, "notes": ["A Bader charge is not an oxidation state: in a salt it's usually smaller, and in an alloy it also counts how the atoms share the space.", "Our own script averages the atoms' charges, and gives any maximum of the density on a bond between two like atoms of a non-metal or metalloid to those atoms.", "Electrons between the atoms, as in an electride, count as an atom's unless the density has a maximum there.", "The values leave out spin–orbit coupling."], "values": {"mean_charges_e": {"Ac": 1.94, "Sb": -0.54, "S": -1.41}, "mean_basin_volumes_Å3": {"Ac": 24.5, "Sb": 31.3, "S": 29.6}}, "structure": {"origin_choice": 2, "cell": {"a": 4.266, "c": 9.377}, "sites": [["Ac", "2c", 0.25, 0.25, 0.3047], ["Sb", "2a", 0.75, 0.25, 0], ["S", "2c", 0.25, 0.25, 0.6272]], "relaxed_in": "r²SCAN+rVV10", "starting_structure": "a guess, made by putting other elements into another crystal's structure, and relaxing or resizing it with learned potentials"}, "ground_state": {"method": "r²SCAN+rVV10", "program": "our DFT code", "energy_above_hull_meV_per_atom": 0, "magnetic_order": "none"}, "run_times": {"this_property": ["Our DFT code, r²SCAN+rVV10 single point with Bader charges (6 atoms, 216 k-points): 21 s on 4 vCPUs (Intel Xeon)."]}}